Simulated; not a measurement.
{"property": "wetting of a surface by a metal: the energies of its first pseudomorphic layers", "metal": "Nb", "substrate": "Mo(110)", "series": ["Whole layers on Mo(110), by the metal", "Whole layers of Nb, by the substrate"], "slab": "The slab was cut from the bulk crystal, and its lowest 2 atoms are held. Its cell has 8 atoms.", "method": "Plane-wave PAW DFT, with a dipole correction, a 17×15 k-mesh and 0.15 eV of Gaussian smearing, from which the energies are extrapolated to none. r²SCAN+rVV10 (cutoff 450 eV) chose the structures. PBEsol (420 eV), rev-vdW-DF2 (420 eV) and RPBE (420 eV) relaxed those again wherever they give a value, with no wider search. Each of these has its own lattice constant. In the DFT code each final energy had a search for lower electronic states with collinear spins, which doesn't try every magnetic order. There is no spin–orbit, zero-point or thermal term, and no vibrations were calculated. The free atom is in each method's lowest state, which needn't be the real atom's.", "search": "Each layer has one atom in the face's smallest cell. It was relaxed from each deep hollow of the best stack so far. Each method then relaxed the best again from a shifted start with no symmetry, while the other places may be saddles. The buried layer began as the first, with its atom and the substrate's top one swapped. The face's smallest cell allows nothing with a longer period, such as a slightly denser or looser layer, a dislocation, a ripple, or an alloy or antiferromagnetic order within a layer, any of which could lie lower. The clean face is unreconstructed too, which favours wetting where the real one reconstructs.", "definitions": "A layer's energy is the best stack's with it less the best without it, for each atom, over the unstrained bulk metal. If the first is negative, a whole layer is lower than large islands on this bare surface, so the metal wets it in equilibrium. If it's positive, this pseudomorphic layer alone doesn't wet.", "known_errors": "This method missed our own mark against measurements. In r²SCAN+rVV10 the first layer's sign gave the observed growth in 29 of 35 pairs, and wrongly said 'wets' in 1 and 'does not wet' in 5, while guessing that metals alone are wetted gets 29. Most of the latter misses are cobalt's. Real growth needn't be in equilibrium, and no nitride or carbide was among those pairs. On twelve of their own faces, metals' layers, which should be zero, were within 0.04 eV of it (about 1% of their cohesive energies). The smallest cell can hold a layer that isn't stable. Growing a stack layer by layer can miss a lower one. ", "doubts": ["Some of these results are doubtful; see the notes after them."], "layers'_energies_over_the_bulk_metal_eV": {"layer 1": {"r²SCAN+rVV10": -0.41, "PBEsol": -0.38, "rev-vdW-DF2": -0.36, "RPBE": -0.33}, "layer 2": {"r²SCAN+rVV10": -0.07, "PBEsol": -0.06, "rev-vdW-DF2": -0.07, "RPBE": -0.05}, "layer 3": {"r²SCAN+rVV10": 0.03, "PBEsol": 0.03, "rev-vdW-DF2": 0.03, "RPBE": 0.03}}, "agreement_on_the_sign": {"layer 1": "all 4 methods agree", "layer 2": "all 4 methods agree", "layer 3": "too close to tell, as a value is within 0.04 eV of zero"}, "first_layer's_change_of_the_surface_energy_J_per_m2": {"r²SCAN+rVV10": -0.94, "PBEsol": -0.87, "rev-vdW-DF2": -0.83, "RPBE": -0.75}, "first_layer's_binding_against_free_atoms_eV": {"r²SCAN+rVV10": 7.17, "PBEsol": 8.08, "rev-vdW-DF2": 7.71, "RPBE": 6.72}, "first_layer_buried_under_the_substrate's_top_layer_over_lying_on_it_eV": {"r²SCAN+rVV10": 0.19, "PBEsol": 0.17, "rev-vdW-DF2": 0.15, "RPBE": 0.13}, "free_atom's_unpaired_electrons": {"r²SCAN+rVV10": 5.0, "PBEsol": 5.0, "rev-vdW-DF2": 5.0, "RPBE": 5.0}, "bulk_metal_cohesive_energy_eV": {"r²SCAN+rVV10": 6.76, "PBEsol": 7.7, "rev-vdW-DF2": 7.34, "RPBE": 6.39}, "in_r²SCAN+rVV10": {"surface_cell_ang": [[2.722, 0.0], [1.815, 2.566]], "bulk_metal": "bcc, with a = 3.294 Å", "principal_strains_of_the_layers_percent": {"against its own bcc (110)": [-4.6, -4.6]}, "clean_slab": {"work_function_eV": 4.72}, "with 1 layer": {"neighbours_beneath_from_the_first_layer_up": ["2 Mo at 2.76 Å and 2 Mo at 3.17 Å, and straight above Mo at a depth of 4.48 Å"], "bader_charges_from_the_first_layer_up_e": [0.11], "Hirshfeld_moments_from_the_first_layer_up_muB": [0.0], "top_layer's_d_band_centre_within_-10_to_8_eV_of_the_Fermi_level_eV": 0.8, "work_function_eV": 4.72, "atoms_ang": ["Mo 0.000 0.000 2.000", "Mo 0.907 1.283 4.223", "Mo -0.001 0.002 6.449", "Mo 0.905 1.286 8.676", "Mo -0.003 0.005 10.896", "Mo 0.903 1.289 13.127", "Mo -0.005 0.007 15.346", "Mo 0.901 1.291 17.559", "Nb 1.808 2.575 19.825"]}, "with 2 layers": {"neighbours_beneath_from_the_first_layer_up": ["2 Mo at 2.80 Å and 2 Mo at 3.21 Å, and straight above Mo at a depth of 4.52 Å", "2 Nb at 2.88 Å and 2 Nb at 3.28 Å, and straight above Mo at a depth of 4.73 Å"], "bader_charges_from_the_first_layer_up_e": [0.27, -0.09], "Hirshfeld_moments_from_the_first_layer_up_muB": [0.0, 0.0], "top_layer's_d_band_centre_within_-10_to_8_eV_of_the_Fermi_level_eV": 0.99, "work_function_eV": 4.83, "atoms_ang": ["Mo 0.000 0.000 2.000", "Mo 0.907 1.283 4.223", "Mo 0.001 0.000 6.448", "Mo 0.909 1.283 8.674", "Mo 0.002 0.000 10.897", "Mo 0.910 1.283 13.123", "Mo 0.003 -0.001 15.346", "Mo 0.910 1.283 17.552", "Nb 1.817 2.566 19.866", "Nb 2.725 3.850 22.282"]}, "with 3 layers": {"neighbours_beneath_from_the_first_layer_up": ["2 Mo at 2.80 Å and 2 Mo at 3.21 Å, and straight above Mo at a depth of 4.52 Å", "2 Nb at 2.92 Å and 2 Nb at 3.32 Å, and straight above Mo at a depth of 4.78 Å", "2 Nb at 2.88 Å and 2 Nb at 3.28 Å, and straight above Nb at a depth of 4.88 Å"], "bader_charges_from_the_first_layer_up_e": [0.19, 0.08, -0.08], "Hirshfeld_moments_from_the_first_layer_up_muB": [0.0, 0.0, 0.0], "top_layer's_d_band_centre_within_-10_to_8_eV_of_the_Fermi_level_eV": 1.01, "work_function_eV": 4.83, "atoms_ang": ["Mo 0.000 0.000 2.000", "Mo 0.907 1.283 4.223", "Mo -0.001 -0.001 6.448", "Mo 0.905 1.282 8.674", "Mo -0.003 -0.002 10.895", "Mo 0.903 1.281 13.123", "Mo -0.005 -0.002 15.345", "Mo 0.902 1.280 17.550", "Nb 1.808 2.563 19.869", "Nb 2.714 3.846 22.332", "Nb 3.621 5.129 24.746"]}, "with the buried layer": {"top_atoms_ang": ["Mo 0.907 1.280 13.127", "Mo 0.000 -0.004 15.333", "Nb 0.907 1.278 17.662", "Mo 1.815 2.561 19.909"]}}, "notes_on_the_results": {"doubts": ["The program questioned the state or energy of the free atom in PBEsol (fractionally_occupied_shell) and the free atom in rev-vdW-DF2 (fractionally_occupied_shell)."]}, "run_times": ["r²SCAN+rVV10 relaxation of a bulk metal in the DFT code, 2 runs (1 atoms): 9 to 10 s each on 8 vCPUs (AMD EPYC).", "r²SCAN+rVV10 relaxation of a clean slab (8 atoms): 81 s on 16 vCPUs (AMD EPYC).", "r²SCAN+rVV10 relaxation of whole layers, with the search for lower states, in the DFT code, 8 runs (9 to 11 atoms): 273 to 534 s each on 8 vCPUs (AMD EPYC, Intel Xeon).", "r²SCAN+rVV10 relaxation of whole layers from a shifted start, with no symmetry, in the DFT code, 4 runs (9 to 11 atoms): 62 to 132 s each on 8 vCPUs (AMD EPYC).", "PBEsol relaxation of a bulk metal in the DFT code, 2 runs (1 atoms): 7 to 8 s each on 8 vCPUs (AMD EPYC).", "PBEsol relaxation of a clean slab (8 atoms): 17 s on 16 vCPUs (AMD EPYC).", "PBEsol relaxation of whole layers, with the search for lower states, in the DFT code, 4 runs (9 to 11 atoms): 120 to 174 s each on 8 vCPUs (AMD EPYC).", "PBEsol relaxation of whole layers from a shifted start, with no symmetry, in the DFT code, 4 runs (9 to 11 atoms): 52 to 85 s each on 8 vCPUs (AMD EPYC).", "rev-vdW-DF2 relaxation of a bulk metal in the DFT code, 2 runs (1 atoms): 7 to 9 s each on 8 vCPUs (AMD EPYC).", "rev-vdW-DF2 relaxation of a clean slab (8 atoms): 16 s on 16 vCPUs (AMD EPYC).", "rev-vdW-DF2 relaxation of whole layers, with the search for lower states, in the DFT code, 4 runs (9 to 11 atoms): 119 to 194 s each on 8 vCPUs (AMD EPYC).", "rev-vdW-DF2 relaxation of whole layers from a shifted start, with no symmetry, in the DFT code, 4 runs (9 to 11 atoms): 36 to 83 s each on 8 vCPUs (AMD EPYC).", "RPBE relaxation of a bulk metal in the DFT code, 2 runs (1 atoms): 7 to 8 s each on 8 vCPUs (AMD EPYC).", "RPBE relaxation of a clean slab (8 atoms): 15 s on 16 vCPUs (AMD EPYC).", "RPBE relaxation of whole layers, with the search for lower states, in the DFT code, 4 runs (9 to 11 atoms): 83 to 183 s each on 8 vCPUs (AMD EPYC).", "RPBE relaxation of whole layers from a shifted start, with no symmetry, in the DFT code, 4 runs (9 to 11 atoms): 39 to 95 s each on 8 vCPUs (AMD EPYC).", "r²SCAN+rVV10 single point of a clean slab, with the search for lower states, in the DFT code (8 atoms): 79 s on 16 vCPUs (AMD EPYC).", "r²SCAN+rVV10 states of a free atom in the DFT code (1 atoms): 89 s on 8 vCPUs (AMD EPYC).", "PBEsol single point of a clean slab, with the search for lower states, in the DFT code (8 atoms): 32 s on 16 vCPUs (AMD EPYC).", "PBEsol states of a free atom in the DFT code (1 atoms): 28 s on 8 vCPUs (AMD EPYC).", "rev-vdW-DF2 single point of a clean slab, with the search for lower states, in the DFT code (8 atoms): 39 s on 16 vCPUs (AMD EPYC).", "rev-vdW-DF2 states of a free atom in the DFT code (1 atoms): 267 s on 8 vCPUs (AMD EPYC).", "RPBE single point of a clean slab, with the search for lower states, in the DFT code (8 atoms): 37 s on 16 vCPUs (AMD EPYC).", "RPBE states of a free atom in the DFT code (1 atoms): 17 s on 8 vCPUs (AMD EPYC)."]}